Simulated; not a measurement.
{"reaction": "Ir(MeCp)(cod) + HCl → Ir(cod)Cl + MeCpH", "what": "Protolysis in the gas: the Cl of HCl takes the place of MeCp on Ir, and that leaves with its H.", "abbreviations": {"MeCpH": "1-methylcyclopentadiene, C6H8", "MeCp": "methylcyclopentadienyl, C6H7", "cod": "1,5-cyclooctadiene, C8H12"}, "about": "One reaction of two uncharged molecules in the gas. The first is a precursor for atomic layer or chemical vapour deposition, a fragment of one or the product of its earlier exchanges, and the other a co-reactant, etchant, by-product or radical that it may meet. Such reactions run where doses overlap, and are only analogues of those on a surface. The reaction was listed by rule, so the same pair may react faster in another way, and its molecules may never have been made. Each is taken as a monomer, though some, such as BH3 and many of Al's, dimerise. Formulas show which atoms are joined, and no multiple bonds.", "method": {"program": "PySCF 2.15.1, in Gaussian basis sets with density fitting. Elements beyond Kr have scalar-relativistic core potentials, and lighter ones no relativity.", "search": "The learned potential OrbMol-v2 searched each molecule's shapes, conformers and spins. It sought the path from random guesses with the bonds half made, and by drawing the free molecules together, and followed each saddle down on both sides. Isomers of one complex are taken to interconvert freely.", "structures": "The lowest few forms of each molecule and the lowest path's saddles were relaxed in ωB97X-D3(BJ), in def2-TZVP with def2-SVP on C and H. So were that path's intermediates, and the reactants' complex and the deepest one where the potential binds them by over 34 kJ/mol, in one whole spin. That functional also gave the harmonic vibrations (by finite differences), the dipoles, the Mayer bond orders and the Hirshfeld charges, whose free atoms are spherical, spin-restricted Hartree–Fock ones.", "energies": "Single points on those structures in def2-TZVPD, with no counterpoise correction. ωB97M-V is the main method, and each molecule has the spin that is lowest in it. Open shells are unrestricted, and so is a singlet saddle, pair's complex or molecule with a partly filled d shell, where ωB97X-D3(BJ) finds that lower. Those states were tested for stability only in that functional, from which the others start. The d⁰ molecules of Cr, Ru and Os were tested too, unless a doubt says otherwise, but are taken as open shells only where all four functionals prefer that by 8 kJ/mol or more, since exact exchange favours it. Other singlet molecules are restricted and untested. r²SCAN has no exact exchange, and usually puts barriers too low. Spin–orbit coupling is left out, but for the levels of free O, OH and halogen atoms, which are from separate first-order PBE0 runs in our DFT code.", "thermal_terms": "Ideal gases at 1 bar, of rigid rotors with unscaled harmonic vibrations, each in one conformer. The entropy of modes under about 100 cm⁻¹ is damped by Grimme's formula. All the methods share these terms.", "rates": "Transition-state theory from the free reactants over each saddle, with Eckart's tunnelling. That is in series with their meeting, as hard spheres 5 Å across, and with the products' parting, by detailed balance with such a meeting (or for a single product, with its falling apart at kT/h). They're forward rates, in the limit of high pressure, with any complex in a steady state. An error of 10 kJ/mol changes one eightfold at 300 °C. The shared entropies' error can be tenfold too, and isn't in the spread."}, "known_errors": ["Against measurements on small molecules, ωB97M-V missed three of our five marks. Its reaction enthalpies are off by 7 kJ/mol on average (8%) in 27 cases with no transition metal, which passed, and by 20 (24%) in 14 with one, which missed. Its 16 rates of abstraction are off threefold on average, which passed. Its 12 other rates are off twentyfold, and their changes between like cases by 106%, which missed. The worst are its only two of transition metals: Ti(NMe2)4 with NH3 is ten million times too slow, for no known reason, and Fe(CO)4 with H2, which changes spin, 20,000 times too fast. Its 20 activation energies are off by 7 kJ/mol (42%), which missed. In that order CCSD(T), which lacks that Ti case, is off by 6%, 16%, elevenfold, eightfold and 21%. Four more cases have no calculated rate. Nearly all the rates are of silanes and germanes, and none is of Mo, W, Ru, Rh or Ir, nor of an exchange between centres, a silylation, an addition to an oxo or a transfer of O.", "In 47 random cases with a rate, most of them small, a separate search from other random starts gave one over ten times higher in 1 (2%), by 300,000 times, and over ten times lower in 2.", "DFT refines only the potential's lowest saddle for a stage, unless that fails. "], "molecules": {"Ir(MeCp)(cod)": {"spin": "singlet", "reacting_bonds": ["Ir–C 2.20 Å, order 0.47; summed over that group's 5 donor atoms, 1.95"], "charges_e": ["Ir +0.19"], "dipole_D": 1.23, "symmetry_number": 1}, "HCl": {"spin": "singlet", "reacting_bonds": ["H–Cl 1.28 Å, order 0.99"], "dipole_D": 1.26, "symmetry_number": 1}, "Ir(cod)Cl": {"spin": "singlet", "reacting_bonds": ["Ir–Cl 2.29 Å, order 0.84"], "charges_e": ["Ir +0.24"], "dipole_D": 4.66, "symmetry_number": 1}, "MeCpH": {"spin": "singlet", "reacting_bonds": ["H–C 1.11 Å, order 0.92"], "dipole_D": 0.74, "symmetry_number": 1}}, "reaction_enthalpy_at_298_K_kJ_mol": {"ωB97M-V": 112.7, "PW6B95-D3(BJ)": 101.6, "PBE0-D3(BJ)": 101.6, "r²SCAN-D4": 89.1, "range": "23.6 kJ/mol, 23% of their mean size", "signs": "agree"}, "of_which_zero_point_kJ_mol": 7.5, "reaction_entropy_at_298_K_J_mol_K": 57.7, "ωB97M-V_reaction_free_energy_at_1_bar_kJ_mol": {"100 °C": 91.1, "200 °C": 85.3, "300 °C": 79.8, "400 °C": 74.4}, "paths": [{"whole_spin": "singlet", "tries": 200, "path": "The lowest found. A lower one may exist.", "stages": [{"imaginary_mode_cm-1": "278i", "enthalpy_over_the_free_reactants_at_298_K_kJ_mol": {"ωB97M-V": 100.1, "PW6B95-D3(BJ)": 89.7, "PBE0-D3(BJ)": 87.5, "r²SCAN-D4": 75.2, "range": "24.9 kJ/mol, 28% of their mean size", "signs": "agree"}, "of_which_zero_point_kJ_mol": 7.1, "entropy_at_298_K_J_mol_K": -150.1, "parting": ["Ir–C 2.20 Å, order 0.52; summed over that group's 5 donor atoms, 1.87", "H–Cl 2.02 Å, order 0.22"], "forming": ["Ir–Cl 3.51 Å, order 0.18", "H–C 1.18 Å, order 0.71"], "charge_on_the_first_reactants_atoms_e": 0.52, "structure_Å": "Ir 0.00 0.00 0.00; C -3.29 0.48 0.05; H -3.49 -0.09 0.97; H -4.20 0.47 -0.57; H -3.05 1.53 0.30; C -2.14 -0.10 -0.71; C -1.41 0.66 -1.78; H -2.02 1.12 -2.58; C -0.31 -0.29 -2.16; H 0.45 -0.08 -2.91; C -0.52 -1.54 -1.55; H 0.07 -2.44 -1.70; C -1.64 -1.42 -0.65; H -2.01 -2.21 0.00; C 2.02 -0.54 0.39; H 2.35 -1.22 -0.40; C 1.93 0.84 0.04; H 2.22 1.11 -0.99; C 2.02 1.99 1.03; H 3.07 2.14 1.33; H 1.68 2.89 0.50; C 1.11 1.78 2.25; H 0.75 2.77 2.58; H 1.65 1.34 3.09; C -0.11 0.94 1.91; H -1.06 1.48 1.92; C -0.17 -0.47 2.07; H -1.16 -0.90 2.25; C 0.98 -1.35 2.54; H 0.70 -2.39 2.34; H 1.10 -1.26 3.64; C 2.29 -1.02 1.81; H 2.93 -1.91 1.78; H 2.85 -0.24 2.35; Cl -0.98 3.37 -0.20; H -1.02 1.64 -1.26"}], "lowest_complexes_found": [{"what": "the reactants' complex", "enthalpy_over_the_free_reactants_at_298_K_kJ_mol": {"ωB97M-V": -31.7, "PW6B95-D3(BJ)": -31.3, "PBE0-D3(BJ)": -34.2, "r²SCAN-D4": -34.3, "range": "3.0 kJ/mol, 9% of their mean size", "signs": "agree"}, "entropy_at_298_K_J_mol_K": -138.3, "parting": ["Ir–C 2.19 Å, order 0.48; summed over that group's 5 donor atoms, 1.96", "H–Cl 1.31 Å, order 0.87"], "forming": ["Ir–Cl 3.80 Å, order 0.04", "H–C 2.72 Å, order 0.00"], "charge_on_the_first_reactants_atoms_e": 0.06}]}], "rates": {"°C": [100, 200, 300, 400], "log10_rate_constant_cm3_per_molecule_and_s": {"ωB97M-V": [-28.3, -25.2, -23.2, -21.8], "PW6B95-D3(BJ)": [-26.9, -24.1, -22.2, -20.9], "PBE0-D3(BJ)": [-26.5, -23.8, -22.0, -20.8], "r²SCAN-D4": [-24.8, -22.5, -20.9, -19.8], "range": [3.5, 2.7, 2.3, 2.0]}, "ωB97M-V_log10_chance_per_collision": [-18.9, -15.9, -13.9, -12.5], "ωB97M-V_limited_at_300_°C_by": "a saddle", "ωB97M-V_tunnelling_factor_at_the_highest_saddle": [1.0, 1.0, 1.0, 1.0]}, "run_times": ["search over shapes, conformers and spins, with the learned potential OrbMol-v2 (34 atoms): 148 s on 16 vCPUs (Intel Xeon).", "ωB97X-D3(BJ) relaxations and vibrations, and single points in four functionals, in PySCF (34 atoms): 7,459 s on 16 vCPUs (Intel Xeon).", "search over shapes, conformers and spins, with the learned potential OrbMol-v2, 3 runs (2 to 22 atoms): 10 to 49 s each on 4 vCPUs (AMD EPYC, Intel Xeon).", "ωB97X-D3(BJ) relaxations and vibrations, and single points in four functionals, in PySCF, 2 runs (2 to 14 atoms): 8 to 354 s each on 4 vCPUs (AMD EPYC).", "ωB97X-D3(BJ) relaxations and vibrations, and single points in four functionals, in PySCF (22 atoms): 1,727 s on 8 vCPUs (AMD EPYC).", "search for a reaction's path, with the learned potential OrbMol-v2, 2 runs (36 atoms): 2,193 to 3,742 s each on 16 vCPUs (AMD EPYC).", "ωB97X-D3(BJ) saddle search and vibrations, and single points in four functionals, in PySCF (36 atoms): 7,403 s on 16 vCPUs (Intel Xeon).", "ωB97X-D3(BJ) relaxation of a complex, its vibrations, and single points in four functionals, in PySCF (36 atoms): 7,724 s on 16 vCPUs (AMD EPYC)."]}